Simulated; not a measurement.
{"title": "Ordered monolayers of R–NH₂ (R = octyl) on bare GaN(10-10)", "method": "Plane-wave PAW DFT in VASP 6.6.1, at 0 K with no vibrations. rev-vdW-DF2 relaxed the structures, and r²SCAN+rVV10, optB88-vdW and BEEF-vdW are single points on those. The three vdW-DFs use VASP's recommended PAW datasets at 500 eV, and r²SCAN+rVV10 harder ones at 600 eV. The single points have real-space projectors, a dipole correction and on a metal a finer mesh of k-points than the relaxations. Smearing is Gaussian, of 0.15 eV on a metal and otherwise 0.03, and energies are extrapolated to none. At each density, rigid molecules with extended chains were packed from random starts, the learned potential PET-MAD-S with D3 relaxed and varied the best of those, and DFT relaxed the lowest few. The free molecule is the lowest of up to four conformers, with its chain extended. A second search on the potential began from the lowest arrangements of the heads and their protons that it had found with ethyl tails. Where a layer seemed to lie too high it had a further start, which was built from a like layer with another tail or on a like face, or came from a longer search on the potential.", "known_errors": "This kind of calculation missed our marks against measured monolayers, each of which was compared at its measured density, or else at the one with the lowest energy per molecule. For 33 layers the change of work function was off by 0.5 to 0.6 eV (69 to 87%, by the functional), mostly too negative, which is about as poor as guessing one value. Only 8 of those were measured from a clean face, and there rev-vdW-DF2 was off by 0.4 eV (56%). The tilts of 22 were off by 23° (109%), mostly too large. The thicknesses of 13 were off by 18%, and the densities of 18 by 19%, both mostly too small. The energies are unchecked. A second, harder search of 55 random layers found a packing over 0.1 eV lower for 3 of them, by up to 0.3 eV (16%). It moved their changes of work function, which depend strongly on the packing, by about 0.14 eV (12%) on average, and by up to 1.6 eV. Finer k-points moved 16 layers' energies by at most 0.02 eV (0.3% on average). The layer is a perfect crystal with at most three molecules in its cell, on a flat face. So small a cell can space the heads unevenly, which overstates a layer's crowding. A real layer has disordered chains, domains and pinholes, and may rebuild the face, as thiolates do on Cu, Ag and Au by binding adatoms. The search started from the stated form of the head, with acidic protons free to move, so another form may be lower. No barrier to forming the layer, or to its falling apart, was calculated. The energies leave out the entropy that a gas loses on binding, and any solvent, so they don't by themselves say which density forms. ", "face": {"name": "bare GaN(10-10)", "made": "The slab was cut from the bulk crystal, with 4 bilayers and a bare, relaxed back. The lowest 2 are held. It keeps the lattice constants of r²SCAN+rVV10, and was relaxed again in each layer's own cell."}, "molecule": {"formula": "C₈H₁₉N", "smiles": "NCCCCCCCC", "R": "octyl"}, "equation": "R–NH₂ → RNH₂*", "notation": "* marks what is on the face, and a negative energy is downhill from the clean face and the gas. A tilt is from the face's normal, and the thickness runs from the clean face's highest atom to each molecule's highest, both other than H, and is averaged over the cell's molecules. The change of work function is that of the vacuum level over the face, against that under the slab. It leaves out band bending.", "layers": [{"molecules_per_nm²": 4.06, "area_per_molecule_Å²": 24.7, "molecules_in_the_cell": 2, "k_points": "2×3", "energy_of_the_equation_per_molecule_eV": {"rev-vdW-DF2": -2.48, "r²SCAN+rVV10": -2.66, "optB88-vdW": -2.82, "BEEF-vdW": -2.06}, "energy_per_area_in_rev-vdW-DF2_eV_per_nm²": -10.1, "change_of_work_function_eV": {"rev-vdW-DF2": -1.58, "r²SCAN+rVV10": -1.54, "optB88-vdW": -1.57, "BEEF-vdW": -1.5}, "tilt_of_each_tail_degrees": [44, 48], "thickness_Å": 8.7, "gauche_bonds_within_the_cell's_tails": 0, "each_molecule's_bonds_to_the_face_Å": ["N–Ga 1.93", "N–Ga 2.02"], "packings_relaxed_with_the_potential": 240, "DFT's_other_packings_above_it_eV_per_molecule": [0.05], "doubts": ["Some of these results are doubtful; see the notes after them."], "notes_on_the_results": {"doubts": ["Protons moved as it relaxed. In each cell the molecules have given 1 to the face, where by the equation they give none. The values are of the relaxed structure."]}}, {"molecules_per_nm²": 3.04, "area_per_molecule_Å²": 32.9, "molecules_in_the_cell": 1, "k_points": "3×3", "energy_of_the_equation_per_molecule_eV": {"rev-vdW-DF2": -2.68, "r²SCAN+rVV10": -2.88, "optB88-vdW": -3.01, "BEEF-vdW": -2.31}, "energy_per_area_in_rev-vdW-DF2_eV_per_nm²": -8.1, "change_of_work_function_eV": {"rev-vdW-DF2": -0.76, "r²SCAN+rVV10": -0.7, "optB88-vdW": -0.75, "BEEF-vdW": -0.65}, "tilt_of_each_tail_degrees": [59], "thickness_Å": 7.0, "gauche_bonds_within_the_cell's_tails": 0, "each_molecule's_bonds_to_the_face_Å": ["N–Ga 1.90"], "packings_relaxed_with_the_potential": 236, "DFT's_other_packings_above_it_eV_per_molecule": [0.03], "doubts": ["Some of these results are doubtful; see the notes after them."], "notes_on_the_results": {"doubts": ["Protons moved as it relaxed. In each cell the molecules have given 1 to the face, where by the equation they give none. The values are of the relaxed structure."]}}, {"molecules_per_nm²": 2.43, "area_per_molecule_Å²": 41.1, "molecules_in_the_cell": 2, "k_points": "2×2", "energy_of_the_equation_per_molecule_eV": {"rev-vdW-DF2": -2.56, "r²SCAN+rVV10": -2.77, "optB88-vdW": -2.87, "BEEF-vdW": -2.22}, "energy_per_area_in_rev-vdW-DF2_eV_per_nm²": -6.2, "change_of_work_function_eV": {"rev-vdW-DF2": -0.59, "r²SCAN+rVV10": -0.54, "optB88-vdW": -0.57, "BEEF-vdW": -0.49}, "tilt_of_each_tail_degrees": [69, 65], "thickness_Å": 6.0, "gauche_bonds_within_the_cell's_tails": 0, "each_molecule's_bonds_to_the_face_Å": ["N–Ga 1.87", "N–Ga 1.88"], "packings_relaxed_with_the_potential": 236, "DFT's_other_packings_above_it_eV_per_molecule": [0.14, 0.26, 0.3, 0.42], "doubts": ["Some of these results are doubtful; see the notes after them."], "notes_on_the_results": {"doubts": ["Protons moved as it relaxed. In each cell the molecules have given 2 to the face, where by the equation they give none. The values are of the relaxed structure."]}}], "between_the_densities": {"molecules_per_nm²_with_the_lowest_energy_per_molecule": {"rev-vdW-DF2": 3.04, "r²SCAN+rVV10": 3.04, "optB88-vdW": 3.04, "BEEF-vdW": 3.04}, "one_density_is_within_0.05_eV_of_the_lowest_in_every_method": true, "energy_of_each_added_molecule_eV": {"from 2.43 to 3.04 per nm²": {"rev-vdW-DF2": -3.1, "r²SCAN+rVV10": -3.3, "optB88-vdW": -3.5, "BEEF-vdW": -2.7}, "from 3.04 to 4.06 per nm²": {"rev-vdW-DF2": -1.9, "r²SCAN+rVV10": -2.0, "optB88-vdW": -2.2, "BEEF-vdW": -1.3}}, "note": "An added molecule's energy is a small difference between two layers, which magnifies their errors several times."}, "structure_of_one_layer": {"molecules_per_nm²": 4.06, "cell_Å": [[8.376, 4.547, 0.0], [-2.469, 4.547, 0.0], [0.0, 0.0, 42.0]], "atoms_Å": ["Ga 4.11 2.42 1.25 held", "N 3.26 3.99 1.00 held", "Ga 4.36 5.29 1.80 held", "N 3.43 7.00 1.88 held", "Ga 5.57 3.05 3.78 held", "N 4.65 4.75 3.73 held", "Ga 5.75 6.06 4.62 held", "N 4.81 7.78 4.65 held", "Ga 4.52 8.34 6.52", "N 6.04 5.51 6.49", "Ga -1.25 2.28 7.41", "N -2.17 4.00 7.45", "Ga -2.48 4.53 9.38", "N -0.93 1.71 9.30", "Ga 0.09 3.17 9.92", "N -0.77 4.76 10.25", "Ga 6.90 3.93 1.25 held", "N 6.05 5.51 1.00 held", "Ga -1.23 2.26 1.80 held", "N -2.16 3.97 1.88 held", "Ga -0.01 0.02 3.78 held", "N -0.94 1.72 3.73 held", "Ga 0.16 3.03 4.62 held", "N -0.77 4.75 4.65 held", "Ga -1.08 5.30 6.52", "N 0.46 2.48 6.50", "Ga 1.57 3.81 7.40", "N 0.63 5.52 7.44", "Ga 0.27 6.04 9.31", "N 1.88 3.24 9.29", "Ga 2.99 4.55 10.25", "N 2.03 6.25 10.14", "Ga 1.32 0.90 1.25 held", "N 0.46 2.48 1.00 held", "Ga 1.56 3.78 1.80 held", "N 0.64 5.49 1.88 held", "Ga 2.78 1.54 3.78 held", "N 1.86 3.24 3.73 held", "Ga 2.95 4.55 4.62 held", "N 2.02 6.26 4.65 held", "Ga 1.72 6.83 6.51", "N 3.26 4.00 6.49", "Ga 4.35 5.31 7.43", "N 3.41 7.02 7.42", "Ga 3.17 7.61 9.28", "N 4.65 4.75 9.28", "Ga 5.70 6.14 10.18", "N 4.79 7.79 10.25", "N 3.28 4.24 12.13", "C 2.17 4.58 13.05", "C 2.36 5.94 13.73", "C 3.32 5.94 14.93", "C 3.35 7.31 15.61", "C 4.26 7.43 16.83", "C 4.16 8.81 17.49", "C 5.09 9.01 18.69", "C 4.95 10.40 19.30", "H 3.55 3.27 12.31", "H 4.35 2.00 11.11", "H 2.09 3.80 13.83", "H 1.18 4.59 12.53", "H 2.74 6.67 12.99", "H 1.38 6.31 14.07", "H 4.34 5.65 14.61", "H 3.00 5.18 15.66", "H 3.65 8.08 14.86", "H 2.32 7.59 15.90", "H 3.98 6.65 17.57", "H 5.31 7.22 16.55", "H 3.12 8.99 17.80", "H 4.38 9.58 16.73", "H 6.13 8.83 18.38", "H 4.87 8.24 19.45", "H 3.93 10.57 19.68", "H 5.16 11.18 18.55", "H 5.65 10.55 20.14", "N 3.63 9.75 11.93", "C 4.55 10.34 12.91", "C 4.18 11.76 13.36", "C 5.05 12.16 14.55", "C 4.86 13.60 15.02", "C 5.70 13.94 16.25", "C 5.50 15.35 16.78", "C 6.28 15.64 18.07", "C 6.07 17.05 18.59", "H 4.06 8.86 11.54", "H 2.69 9.52 12.33", "H 5.57 10.33 12.47", "H 4.60 9.68 13.80", "H 4.32 12.47 12.52", "H 3.11 11.79 13.63", "H 6.11 12.00 14.30", "H 4.83 11.48 15.40", "H 5.11 14.29 14.19", "H 3.79 13.78 15.26", "H 5.46 13.21 17.05", "H 6.77 13.77 16.02", "H 4.42 15.53 16.96", "H 5.80 16.09 16.00", "H 7.36 15.46 17.89", "H 5.98 14.90 18.84", "H 5.01 17.25 18.81", "H 6.39 17.81 17.85", "H 6.64 17.23 19.52"]}, "run_times": ["rev-vdW-DF2 relaxation of a molecule in VASP, with the learned potential PET-MAD-S choosing the steps, 2 runs (28 atoms): 209 to 240 s each on 32 vCPUs (AMD EPYC, Intel Xeon).", "single points of a molecule in VASP, in rev-vdW-DF2, optB88-vdW, BEEF-vdW (28 atoms): 288 s on 32 vCPUs (AMD EPYC).", "single points of a molecule in VASP, in r²SCAN+rVV10 (28 atoms): 267 s on 32 vCPUs (AMD EPYC).", "search over packings with the learned potential PET-MAD-S and D3, 12 runs (68 to 136 atoms): 268 to 894 s each on 32 vCPUs (AMD EPYC, Intel Xeon).", "rev-vdW-DF2 relaxation in VASP, with the learned potential PET-MAD-S choosing the steps, 12 runs (60 to 136 atoms): 266 to 2,069 s each on 32 vCPUs (AMD EPYC, Intel Xeon).", "rev-vdW-DF2 relaxation in VASP, with the learned potential PET-MAD-S choosing the steps, 4 runs (32 to 48 atoms): 454 to 571 s each on 16 vCPUs (AMD EPYC).", "single points in VASP, in rev-vdW-DF2, optB88-vdW, BEEF-vdW, 4 runs (60 to 136 atoms): 530 to 2,449 s each on 32 vCPUs (AMD EPYC).", "single points in VASP, in r²SCAN+rVV10, 6 runs (32 to 136 atoms): 812 to 3,139 s each on 32 vCPUs (AMD EPYC, Intel Xeon).", "single points in VASP, in rev-vdW-DF2, with spin, 3 runs (60 to 136 atoms): 312 to 1,233 s each on 32 vCPUs (AMD EPYC, Intel Xeon).", "single points in VASP, in rev-vdW-DF2, optB88-vdW, BEEF-vdW, 2 runs (32 to 48 atoms): 647 to 1,354 s each on 16 vCPUs (AMD EPYC).", "search over packings with the learned potential PET-MAD-S and D3, 6 runs (42 to 60 atoms): 171 to 402 s each on 16 vCPUs (AMD EPYC, Intel Xeon)."]}